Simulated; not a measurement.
{"material": "Pmn2₁ Ag₃AsS₄(110) on Pmn2₁ AgCd₂GaS₄(110)", "family": "junctions of semiconductors and insulators", "design": {"substrate": "AgCd2GaS4", "film": "Ag3AsS4", "fit": 1}, "method": "One abrupt interface between two stoichiometric slabs in vacuum, at 0 K, with the film strained to the substrate. Indices are on the axes of each space group's standard setting. Each crystal was relaxed beforehand in r²SCAN+rVV10 in VASP. The learned potential PET-MAD ranked its faces and endings, and with D3 chose the arrangement, and but for magnetic metals and some other magnets set the film's thinning and inner displacements and each slab's far face, which DFT holds as they are. r²SCAN+rVV10 in our DFT code (PAW, 480 eV, dipole correction) relaxed up to 6 Å on each side of the interface, and the same atoms of each slab alone, for up to three pairs of endings. The values are those of the pair with the highest work of separation less the cost of its two cuts, which is the potential's less what the bare slabs gain in DFT. Band edges are those of the unstrained bulk crystals in HSE06, plus any spin–orbit shift from r²SCAN in VASP, lined up by the atoms' potentials in each slab's middle, and followed to the interface along any field there.", "check_against_measurements": {"summary": "The valence offsets were compared with published measurements on 103 pairs, whatever face was measured, and the conduction offsets on 40, many of them derived from measured gaps. They were 0.91 and 0.93 eV off (root mean square). Half of the valence offsets were within 0.38 eV, but 19 missed by over 1 eV, and the worst by 3.9 eV. Sorted afterwards, those with a face that is said to be made neutral by a partly filled plane, or with a warning of a field, did no better than predicting no change, and those with a gap of over 6 eV were about 1.2 eV off. The work and the dipole are unchecked. About a fifth of the library was added after this comparison: most of its magnets, ordered alloys and semimetals, every crystal of over 24 atoms, and those with Pr, Nd or a noble gas.", "properties": {"valence offset": {"bar": "missed, with a mean error in a change of 0.92 eV, against a bar of 0.35 and 1.76 for predicting no change", "least_change_taken_as_resolved": "0.95 eV"}, "conduction offset": {"bar": "missed, with a mean error in a change of 0.70 eV, against a bar of 0.35 and 1.42 for predicting no change", "least_change_taken_as_resolved": "0.95 eV"}}}, "warnings": ["Nothing tests how far the two crystals would react in time, or whether this interface could be grown. Other faces, endings or oxygen contents can give very different values."], "substrate": {"formula": "AgCd2GaS4", "space_group": "Pmn2_1", "lattice_lengths_A": [8.135, 6.902, 6.609], "face": "(110)", "cells_in_the_ending": 1, "outer_planes_before_relaxing": "AgS, CdS at 0.5 Å, CdS at 1.3 Å, GaS at 1.8 Å", "on_the_relaxed_bare_face": "each element's outermost atom lies at a depth of 0.0 Å for S, 0.6 Å for Ag, 1.0 Å for Cd and 1.7 Å for Ga", "hse06_gap_eV": 2.23, "r2scan_rvv10_gap_without_spin_orbit_coupling_eV": 1.56, "spin_orbit_coupling_included": true, "bare_ionisation_energy_eV": 6.52, "bare_electron_affinity_eV": 4.29}, "film": {"formula": "Ag3AsS4", "space_group": "Pmn2_1", "lattice_lengths_A": [7.725, 6.966, 6.558], "face": "(110)", "cells_in_the_ending": 1, "outer_planes_before_relaxing": "AgS, AgS at 0.4 Å, Ag at 0.9 Å, S at 1.4 Å", "on_the_relaxed_bare_face": "each element's outermost atom lies at a depth of 0.0 Å for S, 0.6 Å for Ag and 1.5 Å for As", "note": "The lattice lengths are the unstrained crystal's, and the bare levels the strained film's.", "hse06_gap_eV": 1.59, "r2scan_rvv10_gap_without_spin_orbit_coupling_eV": 0.87, "spin_orbit_coupling_included": true, "bare_ionisation_energy_eV": 6.17, "bare_electron_affinity_eV": 4.58}, "fit": "1 cell of Ag₃AsS₄(110) on 1 of AgCd₂GaS₄(110), with [001] along [001], in 70.5 Å² and 160 atoms; the film is strained by +2.6% and +0.8% in the plane and −2.2% along its normal", "values": {"valence_offset_eV": 0.14, "conduction_offset_eV": -0.49, "work_of_separation_J_per_m2": 0.71, "shortest_distance_across_A": 2.5, "interface_dipole_eV": -0.2, "alignment": "between types I and II, as the two valence edges are nearly level"}, "standard_errors": {}, "definitions": {"valence_offset_eV": "The film's valence edge less the substrate's.", "conduction_offset_eV": "The film's conduction edge less the substrate's.", "work_of_separation_J_per_m2": "The energy to part the interface into two relaxed slabs, with the film still strained.", "shortest_distance_across_A": "The shortest distance between an atom of the substrate and one of the film.", "interface_dipole_eV": "How far joining raises the film's levels against the substrate's, from where a common vacuum level puts them."}, "search": ["the learned potential PET-MAD, with D3's dispersion, relaxed 32 placings, and has a work of separation of 0.70 J/m² for this one", "AgCd₂GaS₄ ends, before relaxing and in one cell of its face, in AgS, CdS at 0.5 Å, CdS at 1.3 Å, GaS at 1.8 Å", "Ag₃AsS₄ ends, before relaxing and in one cell of its face, in AgS, AgS at 0.4 Å, Ag at 0.9 Å, S at 1.4 Å"], "other_endings": [], "bonding": "shortest distance across 2.50 Å (Ag–S, the film's atom first); contacts within 1.17 times their covalent radii and 0.7 Å of both atoms' shortest: Ag–S 4.3 per nm² at 2.50–2.56 Å, S–Ag 1.4 per nm² at 2.59 Å, S–Cd 2.8 per nm² at 2.60–2.63 Å", "structure": {"cell_A": [[6.609, 0.0, 0.0], [0.0, 10.669, 0.0], [0.0, 0.0, 64.0]], "symbols": "Ag S Cd S Cd S Ga S S Ga S Cd S Cd S Ag Ag S Cd S Cd S Ga S S Ga S Cd S Cd S Ag Ag S Cd S Cd S Ga S S Ga S Cd S Cd S Ag Ag S Cd S Cd S Ga S S Ga S Cd S Cd S Ag Ag S Cd S Cd S Ga S S Ga S Cd S Cd S Ag Ag S S Ag Ag S S As As S S Ag Ag S S Ag Ag S S Ag Ag S S As As S S Ag Ag S S Ag Ag S S Ag Ag S S As As S S Ag Ag S S Ag Ag S S Ag Ag S S As As S S Ag Ag S S Ag Ag S S Ag Ag S S As As S S Ag Ag S S Ag", "substrate_atoms": 80, "positions_from_the_learned_potential_A": [[0.32, 2.09, 7.27], [2.61, 1.43, 6.7], [3.55, 3.47, 7.66], [5.82, 4.29, 7.16], [0.24, 8.74, 8.53], [2.61, 8.67, 7.9], [3.26, 0.12, 8.39], [5.59, 0.18, 8.4], [2.23, 4.9, 9.25], [6.56, 4.82, 9.19], [5.8, 6.9, 9.79], [3.29, 7.12, 9.75], [2.55, 0.92, 10.44], [0.01, 1.1, 10.55], [5.82, 3.46, 10.89], [3.28, 3.33, 10.97], [0.01, 7.91, 11.94], [2.54, 7.79, 12.08], [3.33, 10.18, 12.38], [5.87, 10.3, 12.49], [0.03, 4.17, 13.17], [2.57, 4.3, 13.27], [3.32, 6.41, 13.71], [5.59, 6.4, 13.72], [2.29, 0.42, 14.48], [0.01, 0.41, 14.49], [5.87, 2.52, 14.94], [3.33, 2.65, 15.04], [2.57, 7.19, 15.72], [0.03, 7.31, 15.83], [5.85, 9.69, 16.13], [3.31, 9.58, 16.27], [0.01, 3.45, 17.2], [2.54, 3.33, 17.34], [3.33, 5.71, 17.64], [5.87, 5.83, 17.75], [0.03, 10.38, 18.43], [2.57, 10.5, 18.53], [3.32, 1.94, 18.98], [5.59, 1.93, 18.99], [2.29, 6.62, 19.75], [0.01, 6.61, 19.76], [5.87, 8.72, 20.21], [3.33, 8.85, 20.3], [2.57, 2.73, 20.98], [0.03, 2.84, 21.09], [5.85, 5.23, 21.39], [3.31, 5.11, 21.53], [0.01, 9.65, 22.47], [2.54, 9.53, 22.61], [3.33, 1.25, 22.91], [5.87, 1.36, 23.01], [0.03, 5.91, 23.7], [2.57, 6.04, 23.79], [3.32, 8.15, 24.24], [5.59, 8.14, 24.25], [2.29, 2.16, 25.01], [0.01, 2.15, 25.02], [5.87, 4.26, 25.47], [3.33, 4.38, 25.57], [2.57, 8.93, 26.25], [0.03, 9.05, 26.36], [5.85, 0.76, 26.65], [3.31, 0.64, 26.79], [6.6, 5.19, 27.75], [2.54, 5.06, 27.86], [3.32, 7.44, 28.17], [5.85, 7.58, 28.24], [0.04, 1.44, 28.95], [2.57, 1.56, 29.07], [3.29, 3.68, 29.52], [5.57, 3.64, 29.5], [2.25, 8.38, 30.24], [6.58, 8.35, 30.27], [5.89, 10.48, 30.75], [3.35, 10.56, 30.82], [2.58, 4.41, 31.52], [0.09, 4.7, 31.49], [5.81, 6.98, 31.87], [3.28, 6.78, 31.95], [3.61, 4.27, 56.69], [5.96, 4.83, 57.3], [2.57, 2.01, 56.9], [0.27, 2.75, 56.32], [3.71, 8.32, 55.25], [5.95, 8.14, 56.24], [2.29, 6.31, 55.95], [0.09, 6.16, 55.74], [3.26, 1.45, 54.91], [5.45, 1.3, 54.86], [2.35, 10.17, 54.42], [6.42, 9.64, 54.35], [3.53, 5.29, 53.91], [6.05, 5.53, 53.72], [2.52, 2.97, 53.48], [6.56, 3.03, 53.29], [3.13, 9.15, 52.19], [5.73, 9.46, 51.97], [2.66, 6.67, 51.92], [0.22, 7.22, 51.84], [3.49, 2.33, 51.28], [5.95, 2.22, 50.89], [2.23, 0.18, 50.54], [0.04, 0.16, 50.52], [3.34, 6.08, 49.91], [5.53, 6.06, 49.89], [2.65, 4.02, 49.54], [0.18, 3.92, 49.16], [3.52, 9.69, 48.58], [5.97, 10.24, 48.51], [2.42, 7.46, 48.47], [6.44, 7.76, 48.22], [3.13, 3.27, 47.14], [5.73, 3.57, 46.91], [2.66, 0.78, 46.86], [0.22, 1.34, 46.78], [3.49, 7.12, 46.22], [5.95, 7.01, 45.83], [2.23, 4.97, 45.48], [0.04, 4.94, 45.46], [3.34, 0.2, 44.85], [5.53, 0.18, 44.83], [2.65, 8.8, 44.48], [0.18, 8.7, 44.1], [3.52, 3.81, 43.52], [5.97, 4.36, 43.45], [2.42, 1.57, 43.41], [6.44, 1.88, 43.16], [3.13, 8.06, 42.08], [5.73, 8.36, 41.85], [2.66, 5.57, 41.8], [0.22, 6.12, 41.72], [3.49, 1.23, 41.16], [5.95, 1.13, 40.77], [2.23, 9.75, 40.42], [0.04, 9.73, 40.4], [3.34, 4.98, 39.79], [5.53, 4.96, 39.77], [2.65, 2.92, 39.42], [0.18, 2.82, 39.04], [3.52, 8.59, 38.46], [5.97, 9.14, 38.39], [2.42, 6.36, 38.35], [6.43, 6.67, 38.13], [3.06, 2.12, 37.02], [5.67, 2.47, 36.82], [2.66, 10.33, 36.68], [0.24, 0.29, 36.67], [3.41, 6.04, 36.06], [5.89, 5.88, 35.73], [2.18, 3.85, 35.41], [6.6, 3.83, 35.38], [3.39, 9.73, 34.69], [5.57, 9.72, 34.76], [2.65, 7.7, 34.29], [0.18, 7.62, 34.07], [3.38, 2.89, 33.37], [5.9, 3.1, 33.39], [2.55, 0.5, 33.19], [6.6, 0.65, 33.08]], "relaxed_positions_A": [[0.32, 2.09, 7.27], [2.61, 1.43, 6.7], [3.55, 3.47, 7.66], [5.82, 4.29, 7.16], [0.24, 8.74, 8.53], [2.61, 8.67, 7.9], [3.26, 0.12, 8.39], [5.59, 0.18, 8.4], [2.23, 4.9, 9.25], [6.56, 4.82, 9.19], [5.8, 6.9, 9.79], [3.29, 7.12, 9.75], [2.55, 0.92, 10.44], [0.01, 1.1, 10.55], [5.82, 3.46, 10.89], [3.28, 3.33, 10.97], [0.01, 7.91, 11.94], [2.54, 7.79, 12.08], [3.33, 10.18, 12.38], [5.87, 10.3, 12.49], [0.03, 4.17, 13.17], [2.57, 4.3, 13.27], [3.32, 6.41, 13.71], [5.59, 6.4, 13.72], [2.29, 0.42, 14.48], [0.01, 0.41, 14.49], [5.87, 2.52, 14.94], [3.33, 2.65, 15.04], [2.57, 7.19, 15.72], [0.03, 7.31, 15.83], [5.85, 9.69, 16.13], [3.31, 9.58, 16.27], [0.01, 3.45, 17.2], [2.54, 3.33, 17.34], [3.33, 5.71, 17.64], [5.87, 5.83, 17.75], [0.03, 10.38, 18.43], [2.57, 10.5, 18.53], [3.32, 1.94, 18.98], [5.59, 1.93, 18.99], [2.29, 6.62, 19.75], [0.01, 6.61, 19.76], [5.87, 8.72, 20.21], [3.33, 8.85, 20.3], [2.57, 2.73, 20.98], [0.03, 2.84, 21.09], [5.85, 5.23, 21.39], [3.31, 5.11, 21.53], [0.01, 9.65, 22.47], [2.54, 9.53, 22.61], [3.33, 1.25, 22.91], [5.87, 1.36, 23.01], [0.03, 5.91, 23.7], [2.57, 6.04, 23.79], [3.32, 8.15, 24.24], [5.59, 8.14, 24.25], [2.29, 2.16, 25.01], [0.01, 2.15, 25.02], [5.87, 4.26, 25.47], [3.33, 4.38, 25.57], [2.57, 8.93, 26.25], [0.03, 9.05, 26.36], [5.85, 0.76, 26.65], [3.31, 0.64, 26.79], [6.6, 5.19, 27.74], [2.53, 5.05, 27.87], [3.32, 7.43, 28.16], [5.85, 7.58, 28.25], [0.04, 1.44, 28.94], [2.57, 1.56, 29.08], [3.3, 3.68, 29.52], [5.58, 3.64, 29.5], [2.26, 8.37, 30.25], [6.59, 8.34, 30.27], [5.88, 10.48, 30.75], [3.36, 10.56, 30.81], [2.59, 4.41, 31.54], [0.11, 4.7, 31.48], [5.82, 6.98, 31.87], [3.3, 6.79, 31.95], [3.6, 4.28, 56.69], [5.95, 4.84, 57.3], [2.56, 2.02, 56.9], [0.25, 2.76, 56.32], [3.7, 8.33, 55.26], [5.93, 8.15, 56.25], [2.28, 6.32, 55.96], [0.08, 6.17, 55.75], [3.25, 1.46, 54.92], [5.44, 1.31, 54.87], [2.33, 10.18, 54.43], [6.41, 9.65, 54.36], [3.51, 5.3, 53.92], [6.04, 5.54, 53.72], [2.51, 2.98, 53.49], [6.55, 3.04, 53.29], [3.12, 9.16, 52.2], [5.72, 9.47, 51.97], [2.65, 6.68, 51.92], [0.2, 7.23, 51.85], [3.48, 2.34, 51.29], [5.94, 2.24, 50.89], [2.21, 0.2, 50.54], [0.02, 0.17, 50.52], [3.33, 6.09, 49.92], [5.52, 6.07, 49.9], [2.64, 4.03, 49.54], [0.17, 3.93, 49.17], [3.51, 9.7, 48.59], [5.96, 10.25, 48.51], [2.41, 7.47, 48.47], [6.42, 7.77, 48.23], [3.12, 3.28, 47.14], [5.72, 3.58, 46.91], [2.65, 0.8, 46.86], [0.2, 1.35, 46.79], [3.48, 7.13, 46.23], [5.94, 7.02, 45.83], [2.21, 4.98, 45.48], [0.02, 4.96, 45.46], [3.33, 0.21, 44.86], [5.52, 0.19, 44.84], [2.64, 8.81, 44.48], [0.17, 8.71, 44.11], [3.51, 3.82, 43.53], [5.96, 4.37, 43.45], [2.41, 1.59, 43.41], [6.42, 1.89, 43.17], [3.12, 8.07, 42.08], [5.72, 8.37, 41.85], [2.65, 5.58, 41.8], [0.2, 6.13, 41.73], [3.48, 1.24, 41.17], [5.94, 1.14, 40.77], [2.21, 9.77, 40.42], [0.02, 9.74, 40.41], [3.33, 4.99, 39.8], [5.52, 4.98, 39.78], [2.64, 2.93, 39.42], [0.17, 2.83, 39.05], [3.51, 8.6, 38.47], [5.96, 9.15, 38.4], [2.41, 6.37, 38.35], [6.42, 6.68, 38.12], [3.08, 2.12, 37.04], [5.68, 2.46, 36.82], [2.65, 10.34, 36.69], [0.23, 0.27, 36.7], [3.41, 6.03, 36.06], [5.89, 5.87, 35.73], [2.17, 3.85, 35.42], [6.59, 3.83, 35.37], [3.37, 9.72, 34.7], [5.55, 9.74, 34.77], [2.65, 7.69, 34.29], [0.18, 7.65, 34.07], [3.38, 2.89, 33.38], [5.89, 3.09, 33.4], [2.54, 0.49, 33.21], [6.59, 0.64, 33.06]], "largest_force_eV_per_A": 0.018}, "run_times": ["structure search with the learned potential PET-MAD and D3 (160 atoms): 415 s on 16 vCPUs (AMD EPYC).", "r²SCAN+rVV10 potentials and edges of a bulk crystal in our DFT code, 2 runs (16 atoms): 10 to 13 s each on 16 vCPUs (AMD EPYC).", "HSE06 band edges of a bulk crystal in our DFT code, 2 runs (16 atoms): 12 to 14 s each on 16 vCPUs (AMD EPYC, Intel Xeon).", "r²SCAN+rVV10 relaxation of a slab in our DFT code, 3 runs (80 to 160 atoms): 64 to 471 s each on 16 vCPUs (AMD EPYC, Intel Xeon).", "r²SCAN+rVV10 single point of a slab in our DFT code, 3 runs (80 to 160 atoms): 48 to 247 s each on 16 vCPUs (AMD EPYC, Intel Xeon)."]}